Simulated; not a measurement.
{"property": "how strain changes a point defect's energies", "host": "monoclinic HfO2", "formula": "HfO2", "defect": "C on a site of O paired with N on a site of O", "symbol": "C_O–N_O", "method": "Plane-wave PAW DFT, in a supercell of 144 sites with one k-point away from Γ, Gaussian smearing of 0.01 eV and no symmetry, at 0 K and without vibrations, dispersion or spin–orbit coupling. Each charge starts from its own lowest site, structure and spin, which a search of many sites, rebonded shapes and random moves had found in r²SCAN and HSE06, without strain and with an older build. HSE06 relaxed the atoms to 0.005 eV/Å without strain, and to 0.01 at each strain of the series. DD-r²SCAN and r²SCAN each moved the atoms again, without strain. Each method has its own lattice and elastic constants, and its cutoff's middle is 510 eV in HSE06, 570 eV in DD-r²SCAN and 570 eV in r²SCAN. DD-r²SCAN is a dielectric-dependent global hybrid on r²SCAN, whose 22.0% of exact exchange is the inverse of r²SCAN's optical permittivity. Each relaxed cell was searched for lower electronic states, with an open shell's net spin held. A strained one starts from the unstrained structure and magnetic order, so another form may come lower under strain. Dipoles come from the stress less the perfect supercell's, averaged over the defect's own symmetry. Charged formation energies have Kumagai and Oba's correction, with r²SCAN's static permittivity and its slope in the strain. Their dipoles take the band edge's own slope, in place of the program's estimated offset.", "known_error": "Against measurements, and as a share of their mean size, HSE06 missed the volumes of 12 dopants in Si, Ge, GaAs and diamond by 20% on average, the pressure shifts of 16 levels in Si, Ge, GaAs and InP by 19%, and the traceless dipoles of 6 defects in Si and diamond by 26%, with every clear sign right. Most of those levels' shifts are largely the band's own. No other host was checked, and so no oxide or nitride.", "definitions": "Strain and stress are positive in tension. The conventional cell's a lies along x and its b in the plane of x and y, and tensors are listed as xx, yy, zz, yz, xz and xy. The elastic dipole is minus the formation energy's slope in the strain, with the atoms' chemical potentials fixed. The relaxation volume is that energy's slope in the pressure, where 1 Å³ is 6.24 meV/GPa. It's the crystal's change of volume at a fixed number of sites. An atom's listed neighbours are only its nearest, and may leave out bonds that are over about a tenth longer. A charged defect's values depend on where its electrons go, and have the Fermi level tied to the valence band's top unless they name the conduction band. Where a strain splits either edge, dipoles and slopes take its mean, while the series takes the highest valence state and the lowest conduction one. Under biaxial strain the crystal is a film on the named plane with a free face, and under uniaxial stress a bar along the named direction with free sides, both by linear elasticity. The values hold only for the printed form and its copies under the host's symmetry. Any form on an unlike site or along an unlike bond wasn't strained, though it can lie close in energy and have slopes of the other sign.", "notes": ["By the search it can also take the charge -3, +5 and +7, at which it wasn't strained.", "All the methods share a supercell and k-point that needn't have the host's symmetry. Where an unpaired electron has nearly equal orbitals to choose from, that can pick one or turn the dipole."], "host_crystal": {"space_group": "P2_1/c", "a_b_c_Å": {"HSE06": [5.127, 5.174, 5.302], "DD-r²SCAN": [5.102, 5.164, 5.274], "r²SCAN": [5.113, 5.182, 5.295]}, "β_in_HSE06_degrees": 99.6, "volume_per_atom_Å3": {"HSE06": 11.56, "DD-r²SCAN": 11.42, "r²SCAN": 11.53}, "bulk_modulus_GPa": {"HSE06": 209, "DD-r²SCAN": 202, "r²SCAN": 195}, "elastic_constants_in_HSE06_GPa": {"C11": 358, "C12": 180, "C13": 107, "C15": 45, "C22": 421, "C23": 174, "C25": -9, "C33": 305, "C35": 2, "C44": 97, "C46": -11, "C55": 101, "C66": 141}, "band_gap_eV": {"HSE06": 5.72, "DD-r²SCAN": 6.59, "r²SCAN": 4.59}, "gap_under_pressure_meV_per_GPa": {"HSE06": 0.4, "DD-r²SCAN": 7.8, "r²SCAN": 5.4}, "dipole_to_add_per_unit_charge_for_the_conduction_band_in_HSE06_eV": [0.9, 1.7, -2.1, 0.0, -2.7, 0.0]}, "states": [{"charge": 3, "net_spin_μB": 0, "structure_in_HSE06": {"point_group_within_0.1_Å": "1", "in_words": "One C lies between the sites, with 1 N at 1.17 Å. One N has 1 C at 1.17 Å and 1 Hf at 2.33 Å, and lies 0.90 Å from a site of O, which in the perfect crystal has 3 neighbours at a mean 2.08 Å. A site of O, which in the perfect crystal has 3 neighbours at a mean 2.08 Å, is empty, with 3 Hf at 2.25 to 2.39 Å from its middle. The host's other largest moves are Hf by 0.42 Å.", "nearest_atoms_Å": ["N 0.22 -1.06 0.16", "C 0.25 0.09 -0.09", "Hf 1.46 2.16 0.16", "Hf -1.20 1.72 -2.15", "Hf -2.00 -0.59 0.70"]}, "Bader_charges_and_volumes_in_HSE06": "C +0.77 e and 9.1 Å³; N -1.60 e and 13.0 Å³; the perfect host's Hf +2.77 e and 9.8 Å³; the perfect host's O -1.39 e and 12.5 Å³", "elastic_dipole_eV": {"HSE06": [3.2, 12.1, 8.7, 0.5, 1.8, 2.7], "DD-r²SCAN": [1.7, 12.4, 5.4, 0.4, 2.3, 2.9], "r²SCAN": [2.1, 11.6, 5.8, 0.4, 2.0, 2.7]}, "relaxation_volume_Å3": {"HSE06": 5.1, "DD-r²SCAN": 2.9, "r²SCAN": 3.4}, "relaxation_volume_with_the_Fermi_level_at_the_conduction_band_Å3": {"HSE06": 5.2, "DD-r²SCAN": 6.6, "r²SCAN": 6.1}, "slopes_of_the_formation_energy": {"meV_per_%_of_biaxial_strain": {"(0 0 1)": {"HSE06": -67, "DD-r²SCAN": -82, "r²SCAN": -75}}, "meV_per_%_of_strain_under_uniaxial_stress": {"[1 0 0]": {"HSE06": 35, "DD-r²SCAN": 49, "r²SCAN": 40}}}}, {"charge": 2, "net_spin_μB": 1, "structure_in_HSE06": {"point_group_within_0.04_Å": "1", "in_words": "One C lies between the sites, with 1 N at 1.23 Å and 1 Hf at 2.27 Å. One N has 1 C at 1.23 Å and 1 Hf at 2.25 Å, and lies 0.82 Å from a site of O, which in the perfect crystal has 3 neighbours at a mean 2.08 Å. A site of O, which in the perfect crystal has 3 neighbours at a mean 2.08 Å, is empty, with 3 Hf at 2.20 to 2.30 Å from its middle. The host's other largest moves are Hf by 0.32 Å. The largest moments, in μB, are 0.33 on C, 0.20 on N and 0.19 on Hf.", "nearest_atoms_Å": ["N 0.28 -1.07 0.22", "C 0.16 0.12 -0.08", "Hf 1.46 2.10 0.09", "Hf -1.89 -0.59 0.57", "Hf -1.18 1.67 -2.18"]}, "Bader_charges_and_volumes_in_HSE06": "C +0.29 e and 10.4 Å³; N -1.59 e and 12.8 Å³", "elastic_dipole_eV": {"HSE06": [3.3, 4.4, 3.5, 1.5, 1.9, 2.3], "DD-r²SCAN": [2.5, 4.4, 1.4, 1.4, 2.2, 2.6], "r²SCAN": [2.8, 4.0, 1.9, 1.5, 1.9, 2.5]}, "relaxation_volume_Å3": {"HSE06": 2.4, "DD-r²SCAN": 1.2, "r²SCAN": 1.6}, "relaxation_volume_with_the_Fermi_level_at_the_conduction_band_Å3": {"HSE06": 2.6, "DD-r²SCAN": 3.7, "r²SCAN": 3.4}, "slopes_of_the_formation_energy": {"meV_per_%_of_biaxial_strain": {"(0 0 1)": {"HSE06": -38, "DD-r²SCAN": -50, "r²SCAN": -45}}, "meV_per_%_of_strain_under_uniaxial_stress": {"[1 0 0]": {"HSE06": -3, "DD-r²SCAN": 5, "r²SCAN": -1}}}}, {"charge": 1, "net_spin_μB": 0, "structure_in_HSE06": {"point_group_within_0.1_Å": "1", "in_words": "One N has 1 C at 1.28 Å, 1 Hf at 2.12 Å and 1 Hf at 2.29 Å, and lies 0.76 Å from a site of O, which in the perfect crystal has 3 neighbours at a mean 2.08 Å. One C lies between the sites, with 1 N at 1.28 Å and 2 Hf at 2.31 to 2.32 Å. A site of O, which in the perfect crystal has 3 neighbours at a mean 2.08 Å, is empty, with 1 Hf at 2.00 Å and 2 Hf at 2.19 to 2.25 Å from its middle.", "nearest_atoms_Å": ["C 0.28 -0.14 -0.20", "N -0.20 1.04 -0.42", "Hf 1.14 -2.29 -0.22", "Hf -1.96 0.14 0.33", "Hf 0.70 -0.15 2.57", "Hf 1.24 2.80 -0.15"]}, "Bader_charges_and_volumes_in_HSE06": "N -1.57 e and 12.5 Å³; C -0.18 e and 11.5 Å³", "elastic_dipole_eV": {"HSE06": [0.4, -2.4, 3.5, 1.9, 0.0, 3.5], "DD-r²SCAN": [0.5, -2.6, 3.1, 2.0, 0.2, 3.8], "r²SCAN": [0.8, -2.4, 3.4, 1.9, 0.0, 3.6]}, "relaxation_volume_Å3": {"HSE06": 1.2, "DD-r²SCAN": 1.3, "r²SCAN": 1.6}, "relaxation_volume_with_the_Fermi_level_at_the_conduction_band_Å3": {"HSE06": 1.2, "DD-r²SCAN": 2.6, "r²SCAN": 2.5}, "slopes_of_the_formation_energy": {"meV_per_%_of_biaxial_strain": {"(0 0 1)": {"HSE06": 52, "DD-r²SCAN": 50, "r²SCAN": 48}}, "meV_per_%_of_strain_under_uniaxial_stress": {"[1 0 0]": {"HSE06": -9, "DD-r²SCAN": -12, "r²SCAN": -15}}}}], "levels": [{"transition": "(+3/+2)", "above_the_valence_band_eV": {"HSE06": 2.86, "DD-r²SCAN": 3.24, "r²SCAN": 2.08}, "growth_of_its_distance_from_the_valence_band_meV_per_GPa": {"HSE06": -16, "DD-r²SCAN": -11, "r²SCAN": -11}, "growth_of_its_distance_from_the_conduction_band_meV_per_GPa": {"HSE06": 17, "DD-r²SCAN": 19, "r²SCAN": 17}}, {"transition": "(+2/+1)", "notes": ["These charges' lowest forms are different centres, on unlike sites, along unlike axes or with their parts exchanged. So this level and its shifts hold only if the defect can move from one to the other."], "above_the_valence_band_eV": {"HSE06": 3.21, "DD-r²SCAN": 3.73, "r²SCAN": 2.47}, "growth_of_its_distance_from_the_valence_band_meV_per_GPa": {"HSE06": -8, "DD-r²SCAN": 1, "r²SCAN": 0}, "growth_of_its_distance_from_the_conduction_band_meV_per_GPa": {"HSE06": 8, "DD-r²SCAN": 7, "r²SCAN": 6}}], "agreement_of_the_methods": "Each of the defect's volumes and slopes has 3 methods. Of the 15 that aren't close to zero, they differ on the sign of 1 (the shift of (+2/+1) from the valence band), and their range is a median 30% of the largest size. They differ on the order of the charges' volumes.", "series_in_HSE06": {"hydrostatic_pressure": {"volume_change_%": [-1.5, 0.0, 1.5], "pressure_GPa": [3.05, 0.0, -3.16], "band_gap_eV": [5.732, 5.718, 5.723], "charge_+3": {"change_in_formation_energy_meV": [72, 0, -129], "the_same_at_the_conduction_band_meV": [113, 0, -115], "mean_distance_from_C_to_its_1_nearest_N_Å": [1.171, 1.17, 1.17], "mean_distance_from_N_to_its_1_nearest_C_Å": [1.171, 1.17, 1.17]}, "charge_+2": {"change_in_formation_energy_meV": [30, 0, -69], "the_same_at_the_conduction_band_meV": [57, 0, -60], "mean_distance_from_C_to_its_1_nearest_N_Å": [1.232, 1.232, 1.232], "mean_distance_from_N_to_its_1_nearest_C_Å": [1.232, 1.232, 1.232]}, "charge_+1": {"change_in_formation_energy_meV": [18, 0, -31], "the_same_at_the_conduction_band_meV": [31, 0, -26], "mean_distance_from_N_to_its_1_nearest_C_Å": [1.286, 1.285, 1.284], "mean_distance_from_C_to_its_1_nearest_N_Å": [1.286, 1.285, 1.284]}, "(+3/+2)_above_the_valence_band_eV": [2.819, 2.861, 2.921], "(+2/+1)_between_different_centres_above_the_valence_band_eV": [3.198, 3.21, 3.248]}, "biaxial_strain_on_(0 0 1)": {"strain_%": [-2.0, -1.0, 0.0, 1.0, 2.0], "stress_GPa": [-8.91, -4.41, 0.0, 4.24, 8.28], "volume_change_per_unit_strain": 1.08, "band_gap_eV": [5.882, 5.782, 5.718, 5.67, 5.63], "rise_of_the_valence_top_beyond_its_mean_slope_meV": [-37, -8, 0, -7, -28], "charge_+3": {"change_in_formation_energy_meV": [26, 42, 0, -90, -226], "the_same_at_the_conduction_band_meV": [517, 233, 0, -235, -491], "mean_distance_from_C_to_its_1_nearest_N_Å": [1.168, 1.169, 1.17, 1.172, 1.173], "mean_distance_from_N_to_its_1_nearest_C_Å": [1.168, 1.169, 1.17, 1.172, 1.173]}, "charge_+2": {"change_in_formation_energy_meV": [19, 24, 0, -54, -137], "the_same_at_the_conduction_band_meV": [347, 152, 0, -150, -314], "mean_distance_from_C_to_its_1_nearest_N_Å": [1.226, 1.229, 1.232, 1.234, 1.236], "mean_distance_from_N_to_its_1_nearest_C_Å": [1.226, 1.229, 1.232, 1.234, 1.236]}, "charge_+1": {"change_in_formation_energy_meV": [-141, -62, 0, 43, 67], "the_same_at_the_conduction_band_meV": [23, 2, 0, -5, -21], "mean_distance_from_N_to_its_1_nearest_C_Å": [1.283, 1.284, 1.285, 1.286, 1.286], "mean_distance_from_C_to_its_1_nearest_N_Å": [1.283, 1.284, 1.285, 1.286, 1.286]}, "(+3/+2)_above_the_valence_band_eV": [2.854, 2.843, 2.861, 2.897, 2.95], "(+2/+1)_between_different_centres_above_the_valence_band_eV": [3.05, 3.124, 3.21, 3.308, 3.415]}, "uniaxial_stress_along_[1 0 0]": {"strain_%": [-1.0, 0.0, 1.0], "stress_GPa": [-2.48, 0.0, 2.59], "volume_change_per_unit_strain": 0.49, "band_gap_eV": [5.737, 5.718, 5.7], "charge_+3": {"change_in_formation_energy_meV": [-40, 0, 23], "the_same_at_the_conduction_band_meV": [16, 0, -32], "mean_distance_from_C_to_its_1_nearest_N_Å": [1.171, 1.17, 1.17], "mean_distance_from_N_to_its_1_nearest_C_Å": [1.171, 1.17, 1.17]}, "charge_+2": {"change_in_formation_energy_meV": [-2, 0, -12], "the_same_at_the_conduction_band_meV": [36, 0, -48], "mean_distance_from_C_to_its_1_nearest_N_Å": [1.232, 1.232, 1.232], "mean_distance_from_N_to_its_1_nearest_C_Å": [1.232, 1.232, 1.232]}, "charge_+1": {"change_in_formation_energy_meV": [7, 0, -11], "the_same_at_the_conduction_band_meV": [26, 0, -30], "mean_distance_from_N_to_its_1_nearest_C_Å": [1.285, 1.285, 1.285], "mean_distance_from_C_to_its_1_nearest_N_Å": [1.285, 1.285, 1.285]}, "(+3/+2)_above_the_valence_band_eV": [2.899, 2.861, 2.826], "(+2/+1)_between_different_centres_above_the_valence_band_eV": [3.219, 3.21, 3.21]}}, "run_times": ["HSE06 relaxation and search for lower states of the perfect supercell, in the DFT code (144 atoms): 42 s on one H200.", "HSE06 relaxation and search for lower states, in the DFT code, 3 runs (144 atoms): 1,445 to 3,941 s each on 16 vCPUs (AMD EPYC, Intel Xeon).", "HSE06 relaxations and searches for lower states under strain of the perfect supercell, in the DFT code, 2 runs (144 atoms): 76 to 92 s each on one H200.", "HSE06 relaxations and searches for lower states under strain of the perfect supercell, in the DFT code (144 atoms): 138 s on one H100.", "HSE06 relaxations and searches for lower states under strain, in the DFT code, 3 runs (144 atoms): 9,311 to 21,304 s each on 16 vCPUs (AMD EPYC, Intel Xeon 6975P-C).", "DD-r²SCAN relaxation and search for lower states of the perfect supercell, in the DFT code (144 atoms): 56 s on one H200.", "DD-r²SCAN relaxation and search for lower states, in the DFT code, 3 runs (144 atoms): 72 to 93 s each on one H100.", "r²SCAN relaxation and search for lower states of the perfect supercell, in the DFT code (144 atoms): 178 s on 16 vCPUs (AMD EPYC).", "r²SCAN relaxation and search for lower states, in the DFT code, 3 runs (144 atoms): 200 to 526 s each on 16 vCPUs (AMD EPYC, Intel Xeon)."]}